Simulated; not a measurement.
{"property": "wetting of a surface by a metal: the energies of its first pseudomorphic layers", "metal": "Os", "substrate": "Ir(110)", "series": ["Whole layers on Ir(110), by the metal", "Whole layers of Os, by the substrate"], "slab": "The slab was cut from the bulk crystal, and its lowest 3 atoms are held. Its cell has 11 atoms.", "method": "Plane-wave PAW DFT, with a dipole correction, a 18×13 k-mesh shifted off Γ and 0.15 eV of Gaussian smearing, from which the energies are extrapolated to none. r²SCAN+rVV10 (cutoff 570 eV) chose the structures. PBEsol (420 eV), rev-vdW-DF2 (420 eV) and RPBE (420 eV) relaxed those again wherever they give a value, with no wider search. Each of these has its own lattice constant. In the DFT code each final energy had a search for lower electronic states with collinear spins, which doesn't try every magnetic order. There is no spin–orbit, zero-point or thermal term, and no vibrations were calculated. The free atom is in each method's lowest state, which needn't be the real atom's.", "search": "Each layer has one atom in the face's smallest cell. It was relaxed from each deep hollow of the best stack so far. The stacks of two and three were also built whole on the clean slab, with each layer in either of its two deepest places, and relaxed. Each method then relaxed the best again from a shifted start with no symmetry, while the other places may be saddles. The buried layer began as the first, with its atom and the substrate's top one swapped. The face's smallest cell allows nothing with a longer period, such as a slightly denser or looser layer, a dislocation, a ripple, or an alloy or antiferromagnetic order within a layer, any of which could lie lower. The clean face is unreconstructed too, which favours wetting where the real one reconstructs.", "definitions": "A layer's energy is the best stack's with it less the best without it, for each atom, over the unstrained bulk metal. If the first is negative, a whole layer is lower than large islands on this bare surface, so the metal wets it in equilibrium. If it's positive, this pseudomorphic layer alone doesn't wet.", "known_errors": "This method missed our own mark against measurements. In r²SCAN+rVV10 the first layer's sign gave the observed growth in 29 of 35 pairs, and wrongly said 'wets' in 1 and 'does not wet' in 5, while guessing that metals alone are wetted gets 29. Most of the latter misses are cobalt's. Real growth needn't be in equilibrium, and no nitride or carbide was among those pairs. On twelve of their own faces, metals' layers, which should be zero, were within 0.04 eV of it (about 1% of their cohesive energies). The smallest cell can hold a layer that isn't stable. ", "layers'_energies_over_the_bulk_metal_eV": {"layer 1": {"r²SCAN+rVV10": 0.42, "PBEsol": 0.44, "rev-vdW-DF2": 0.43, "RPBE": 0.45}, "layer 2": {"r²SCAN+rVV10": 0.06, "PBEsol": 0.05, "rev-vdW-DF2": 0.06, "RPBE": 0.06}, "layer 3": {"r²SCAN+rVV10": 0.16, "PBEsol": 0.14, "rev-vdW-DF2": 0.14, "RPBE": 0.14}}, "agreement_on_the_sign": {"layer 1": "all 4 methods agree", "layer 2": "all 4 methods agree", "layer 3": "all 4 methods agree"}, "first_layer's_change_of_the_surface_energy_J_per_m2": {"r²SCAN+rVV10": 0.65, "PBEsol": 0.68, "rev-vdW-DF2": 0.65, "RPBE": 0.67}, "first_layer's_binding_against_free_atoms_eV": {"r²SCAN+rVV10": 8.14, "PBEsol": 9.02, "rev-vdW-DF2": 8.28, "RPBE": 7.15}, "first_layer_buried_under_the_substrate's_top_layer_over_lying_on_it_eV": {"r²SCAN+rVV10": -0.39, "PBEsol": -0.41, "rev-vdW-DF2": -0.39, "RPBE": -0.4}, "free_atom's_unpaired_electrons": {"r²SCAN+rVV10": 4.0, "PBEsol": 4.0, "rev-vdW-DF2": 4.0, "RPBE": 4.0}, "bulk_metal_cohesive_energy_eV": {"r²SCAN+rVV10": 8.56, "PBEsol": 9.46, "rev-vdW-DF2": 8.71, "RPBE": 7.59}, "in_r²SCAN+rVV10": {"surface_cell_ang": [[2.711, 0.0], [0.0, 3.834]], "bulk_metal": "hcp, with a = 2.731 Å and c = 4.309 Å", "principal_strains_of_the_layers_percent": {"against fcc (110) at the same volume per atom": [0.4, 0.4]}, "clean_slab": {"work_function_eV": 4.93}, "with 1 layer": {"neighbours_beneath_from_the_first_layer_up": ["5 Ir at 2.58 Å, and straight above Ir at a depth of 2.58 Å"], "bader_charges_from_the_first_layer_up_e": [0.16], "Hirshfeld_moments_from_the_first_layer_up_muB": [0.45], "top_layer's_d_band_centre_within_-10_to_8_eV_of_the_Fermi_level_eV": -1.84, "work_function_eV": 4.76, "atoms_ang": ["Ir 0.000 0.000 2.000", "Ir 1.356 1.917 3.356", "Ir 0.000 0.000 4.711", "Ir 1.356 1.917 6.069", "Ir 0.000 0.000 7.406", "Ir 1.356 1.917 8.751", "Ir 0.000 0.000 10.123", "Ir 1.356 1.917 11.492", "Ir 0.000 0.000 12.826", "Ir 1.356 1.917 14.167", "Ir 0.000 0.000 15.676", "Os 1.356 1.917 16.747"]}, "with 2 layers": {"neighbours_beneath_from_the_first_layer_up": ["4 Ir at 2.77 Å and 1 Ir at 2.81 Å, and straight above Ir at a depth of 2.81 Å", "1 Ir at 2.57 Å and 4 Os at 2.60 Å, and straight above Ir at a depth of 2.57 Å"], "bader_charges_from_the_first_layer_up_e": [0.13, -0.02], "Hirshfeld_moments_from_the_first_layer_up_muB": [0.0, 0.0], "top_layer's_d_band_centre_within_-10_to_8_eV_of_the_Fermi_level_eV": -1.72, "work_function_eV": 4.74, "atoms_ang": ["Ir 0.000 0.000 2.000", "Ir 1.356 1.917 3.356", "Ir 0.000 0.000 4.711", "Ir 1.355 1.917 6.070", "Ir -0.001 0.000 7.388", "Ir 1.354 1.917 8.767", "Ir -0.002 0.000 10.107", "Ir 1.353 1.917 11.470", "Ir -0.003 0.000 12.854", "Ir 1.352 1.917 14.186", "Ir -0.003 0.000 15.530", "Os 1.353 1.917 16.993", "Os 2.709 3.834 18.099"]}, "with 3 layers": {"neighbours_beneath_from_the_first_layer_up": ["5 Ir at 2.69 Å, and straight above Ir at a depth of 2.69 Å", "4 Os at 2.75 Å and 1 Ir at 2.75 Å, and straight above Ir at a depth of 2.75 Å", "1 Os at 2.55 Å and 4 Os at 2.60 Å, and straight above Os at a depth of 2.55 Å"], "bader_charges_from_the_first_layer_up_e": [0.19, 0.04, -0.07], "Hirshfeld_moments_from_the_first_layer_up_muB": [0.0, 0.0, 0.0], "top_layer's_d_band_centre_within_-10_to_8_eV_of_the_Fermi_level_eV": -1.76, "work_function_eV": 4.67, "atoms_ang": ["Ir 0.000 0.000 2.000", "Ir 1.356 1.917 3.356", "Ir 0.000 0.000 4.711", "Ir 1.356 1.917 6.076", "Ir 0.001 0.000 7.391", "Ir 1.357 1.917 8.762", "Ir 0.002 0.000 10.122", "Ir 1.357 1.917 11.460", "Ir 0.002 0.000 12.842", "Ir 1.358 1.917 14.198", "Ir 0.002 0.000 15.571", "Os 1.358 1.917 16.890", "Os 2.713 3.834 18.322", "Os 4.069 5.751 19.436"]}, "with the buried layer": {"top_atoms_ang": ["Ir 0.000 0.000 12.828", "Ir 1.356 1.917 14.184", "Os 0.000 0.000 15.558", "Ir 1.356 1.917 16.762"]}}, "run_times": ["r²SCAN+rVV10 relaxation of a bulk metal in the DFT code, 2 runs (1 to 2 atoms): 12 to 18 s each on 8 vCPUs (AMD EPYC).", "r²SCAN+rVV10 relaxation of a clean slab (11 atoms): 221 s on 16 vCPUs (AMD EPYC).", "r²SCAN+rVV10 relaxation of whole layers, with the search for lower states, in the DFT code, 16 runs (12 to 14 atoms): 371 to 3,335 s each on 8 vCPUs (AMD EPYC, Intel Xeon).", "r²SCAN+rVV10 relaxation of whole layers from a shifted start, with no symmetry, in the DFT code, 4 runs (12 to 14 atoms): 114 to 858 s each on 8 vCPUs (AMD EPYC, Intel Xeon).", "PBEsol relaxation of a bulk metal in the DFT code, 2 runs (1 to 2 atoms): 8 to 9 s each on 8 vCPUs (AMD EPYC).", "PBEsol relaxation of a clean slab (11 atoms): 13 s on 16 vCPUs (AMD EPYC).", "PBEsol relaxation of whole layers, with the search for lower states, in the DFT code, 4 runs (12 to 14 atoms): 113 to 193 s each on 8 vCPUs (AMD EPYC).", "PBEsol relaxation of whole layers from a shifted start, with no symmetry, in the DFT code, 4 runs (12 to 14 atoms): 67 to 101 s each on 8 vCPUs (AMD EPYC).", "rev-vdW-DF2 relaxation of a bulk metal in the DFT code, 2 runs (1 to 2 atoms): 7 to 17 s each on 8 vCPUs (AMD EPYC).", "rev-vdW-DF2 relaxation of a clean slab (11 atoms): 15 s on 16 vCPUs (AMD EPYC).", "rev-vdW-DF2 relaxation of whole layers, with the search for lower states, in the DFT code, 4 runs (12 to 14 atoms): 99 to 239 s each on 8 vCPUs (AMD EPYC).", "rev-vdW-DF2 relaxation of whole layers from a shifted start, with no symmetry, in the DFT code, 4 runs (12 to 14 atoms): 94 to 158 s each on 8 vCPUs (AMD EPYC, Intel Xeon).", "RPBE relaxation of a bulk metal in the DFT code, 2 runs (1 to 2 atoms): 9 s each on 8 vCPUs (AMD EPYC).", "RPBE relaxation of a clean slab (11 atoms): 15 s on 16 vCPUs (AMD EPYC).", "RPBE relaxation of whole layers, with the search for lower states, in the DFT code, 4 runs (12 to 14 atoms): 112 to 194 s each on 8 vCPUs (AMD EPYC, Intel Xeon).", "RPBE relaxation of whole layers from a shifted start, with no symmetry, in the DFT code, 4 runs (12 to 14 atoms): 79 to 157 s each on 8 vCPUs (AMD EPYC, Intel Xeon).", "r²SCAN+rVV10 single point of a clean slab, with the search for lower states, in the DFT code (11 atoms): 200 s on 16 vCPUs (AMD EPYC).", "r²SCAN+rVV10 states of a free atom in the DFT code (1 atoms): 363 s on 8 vCPUs (AMD EPYC).", "PBEsol single point of a clean slab, with the search for lower states, in the DFT code (11 atoms): 48 s on 16 vCPUs (AMD EPYC).", "PBEsol states of a free atom in the DFT code (1 atoms): 23 s on 8 vCPUs (AMD EPYC).", "rev-vdW-DF2 single point of a clean slab, with the search for lower states, in the DFT code (11 atoms): 61 s on 16 vCPUs (AMD EPYC).", "rev-vdW-DF2 states of a free atom in the DFT code (1 atoms): 43 s on 8 vCPUs (AMD EPYC).", "RPBE single point of a clean slab, with the search for lower states, in the DFT code (11 atoms): 53 s on 16 vCPUs (AMD EPYC).", "RPBE states of a free atom in the DFT code (1 atoms): 55 s on 8 vCPUs (AMD EPYC)."]}